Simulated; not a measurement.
{"material": "I4mm Pb₂ZrTiO₆(110) [perovskite (100)] on F-43m BN(100)", "family": "junctions of semiconductors and insulators", "design": {"substrate": "BN F-43m", "film": "Pb2ZrTiO6", "fit": 1}, "method": "One abrupt interface between two stoichiometric slabs in vacuum, at 0 K, with the film strained to the substrate. Indices are on the axes of each space group's standard setting. Each crystal was relaxed beforehand in r²SCAN+rVV10 in VASP. The learned potential PET-MAD ranked its faces and endings, and with D3 chose the arrangement, and but for magnetic metals and some other magnets set the film's thinning and inner displacements and each slab's far face, which DFT holds as they are. r²SCAN+rVV10 in our DFT code (PAW, 480 eV, dipole correction) relaxed up to 6 Å on each side of the interface, and the same atoms of each slab alone, for up to three pairs of endings. The values are those of the pair with the highest work of separation less the cost of its two cuts, which is the potential's less what the bare slabs gain in DFT. Band edges are those of the unstrained bulk crystals in HSE06, plus any spin–orbit shift, lined up by the atoms' potentials in each slab's middle, and followed to the interface along any field there. The spin–orbit shifts of Pb₂ZrTiO₆ are HSE06's own, on that build. They're how far the whole zone's edges move, against the mean potential, when the coupling is turned on.", "check_against_measurements": {"summary": "The valence offsets were compared with published measurements on 103 pairs, whatever face was measured, and the conduction offsets on 40, many of them derived from measured gaps. They were 0.91 and 0.93 eV off (root mean square). Half of the valence offsets were within 0.38 eV, but 19 missed by over 1 eV, and the worst by 3.9 eV. Sorted afterwards, those with a face that is said to be made neutral by a partly filled plane, or with a warning of a field, did no better than predicting no change, and those with a gap of over 6 eV were about 1.2 eV off. The work and the dipole are unchecked. About a fifth of the library was added after this comparison: most of its magnets, ordered alloys and semimetals, every crystal of over 24 atoms, and those with Pr, Nd or a noble gas.", "properties": {"valence offset": {"bar": "missed, with a mean error in a change of 0.92 eV, against a bar of 0.35 and 1.76 for predicting no change", "least_change_taken_as_resolved": "0.95 eV"}, "conduction offset": {"bar": "missed, with a mean error in a change of 0.70 eV, against a bar of 0.35 and 1.42 for predicting no change", "least_change_taken_as_resolved": "0.95 eV"}}}, "known_limit": "Our DFT code often warns that a k-mesh, which is shifted off Γ, lacks the crystal's symmetry. For 107 bulk crystals with that warning, the HSE06 gaps were within 0.1 eV of VASP's. Its effect on the slabs is untested.", "warnings": ["Pb₂ZrTiO₆ is a small ordered cell, which stands for a crystal whose mixed atoms are usually disordered. Its gap and band edges may differ from a random one's by a few tenths of an eV.", "Nothing tests how far the two crystals would react in time, or whether this interface could be grown. Other faces, endings or oxygen contents can give very different values."], "caution": "Some of these results are doubtful; see the notes after them.", "substrate": {"formula": "BN", "space_group": "F-43m", "lattice_lengths_A": [3.611, 3.611, 3.611], "face": "(100)", "cells_in_the_ending": 2, "outer_planes_before_relaxing": "B, N₂ at 0.9 Å, B₂ at 1.8 Å, N₂ at 2.7 Å", "on_the_relaxed_bare_face": "each element's outermost atom lies at a depth of 0.0 Å for B and 0.4 Å for N", "hse06_gap_eV": 5.79, "r2scan_rvv10_gap_without_spin_orbit_coupling_eV": 4.96, "spin_orbit_coupling_included": false, "bare_ionisation_energy_eV": 6.36, "bare_electron_affinity_eV": 0.57}, "film": {"formula": "Pb2ZrTiO6", "space_group": "I4mm", "lattice_lengths_A": [5.683, 5.683, 8.287], "face": "(110)", "cells_in_the_ending": 1, "outer_planes_before_relaxing": "ZrTiO₄, Pb₂O₂ at 2.0 Å", "on_the_relaxed_bare_face": "each element's outermost atom lies at a depth of 0.0 Å for O, 0.3 Å for Zr, 0.4 Å for Ti and 1.7 Å for Pb", "note": "The lattice lengths are the unstrained crystal's, and the bare levels the strained film's.", "hse06_gap_eV": 3.11, "r2scan_rvv10_gap_without_spin_orbit_coupling_eV": 2.58, "spin_orbit_coupling_included": true, "bare_ionisation_energy_eV": 6.24, "bare_electron_affinity_eV": 3.13}, "fit": "2 cells of Pb₂ZrTiO₆(110) on 10 of BN(100), with [001] along [02-1], in 65.2 Å² and 260 atoms; the film is strained by +0.4% and −2.6% in the plane and +0.9% along its normal", "values": {"valence_offset_eV": -1.03, "conduction_offset_eV": -3.71, "work_of_separation_J_per_m2": 2.87, "shortest_distance_across_A": 1.38, "interface_dipole_eV": -1.15, "alignment": "staggered (type II), with the lower conduction edge in Pb₂ZrTiO₆ and the higher valence edge in BN"}, "standard_errors": {}, "definitions": {"valence_offset_eV": "The film's valence edge less the substrate's.", "conduction_offset_eV": "The film's conduction edge less the substrate's.", "work_of_separation_J_per_m2": "The energy to part the interface into two relaxed slabs, with the film still strained.", "shortest_distance_across_A": "The shortest distance between an atom of the substrate and one of the film.", "interface_dipole_eV": "How far joining raises the film's levels against the substrate's, from where a common vacuum level puts them."}, "search": ["the learned potential PET-MAD, with D3's dispersion, relaxed 128 placings of 4 pairs of endings, and has a work of separation of 3.08 J/m² for this one", "BN(100) is made neutral by a partly filled outer plane, and ends, before relaxing and in 2 cells of its face, in B, N₂ at 0.9 Å, B₂ at 1.8 Å, N₂ at 2.7 Å", "Pb₂ZrTiO₆ ends, before relaxing and in one cell of its face, in ZrTiO₄, Pb₂O₂ at 2.0 Å", "Pb₂ZrTiO₆'s indices are on its ordered cell's axes, and its (110) is the (100) face of its parent perovskite"], "other_endings": ["in the same DFT with Pb₂ZrTiO₆ ending in Pb₂O₂, ZrTiO₄ at 2.1 Å, which ranks 1.28 J/m² behind: valence offset −0.94 eV, conduction offset −3.62 eV, dipole −1.67 eV and work of separation 1.64 J/m², with a bare ionisation energy of 5.62 eV for Pb₂ZrTiO₆ and O–B nearest across (its joined cell's furthest atom, of Pb, moved 1.11 Å; less sure, for the start of a reaction or of mixing and a slab that may have changed form)"], "bonding": "shortest distance across 1.38 Å (O–B, the film's atom first); contacts within 1.17 times their covalent radii and 0.7 Å of both atoms' shortest: O–B 7.7 per nm² at 1.38–1.42 Å, Ti–N 3.1 per nm² at 2.09–2.15 Å, Zr–N 10.7 per nm² at 2.23–2.85 Å", "structure": {"cell_A": [[-2.553, 7.659, 0.0], [-7.659, -2.553, 0.0], [0.0, 0.0, 48.0]], "symbols": "B N N B B N N B B N N B B N N B B N N B B N N B B N N B B N N B B N N B B N N B B N N B B N N B B N N B B N N B B N N B B N N B B N N B B N N B B N N B B N N B B N N B B N N B B N N B B N N B B N N B B N N B B N N B B N N B B N N B B N N B B N N B B N N B B N N B B N N B B N N B B N N B B N N B B N N B B N N B B N N B O Pb Pb O Zr Ti O O O O O Pb Pb O Zr Ti O O O O O Pb Pb O Zr Ti O O O O O Pb Pb O Zr Ti O O O O O Pb Pb O Zr Ti O O O O O Pb Pb O Zr Ti O O O O O Pb Pb O Zr Ti O O O O O Pb Pb O Zr Ti O O O O O Pb Pb O Zr Ti O O O O O Pb Pb O Zr Ti O O O O", "substrate_atoms": 160, "positions_from_the_learned_potential_A": [[-5.11, 0.0, 7.37], [-5.11, 3.84, 7.75], [-5.11, 1.27, 7.75], [-6.38, 3.83, 8.66], [-6.38, 1.28, 8.66], [-6.37, 2.55, 9.56], [-3.84, 2.55, 9.56], [-5.11, 0.0, 10.47], [-5.11, 2.55, 10.47], [-5.11, 3.83, 11.36], [-5.11, 1.28, 11.36], [-6.38, 3.83, 12.26], [-6.38, 1.28, 12.26], [-6.38, 2.55, 13.17], [-3.83, 2.55, 13.17], [-5.11, 0.0, 14.07], [-5.11, 2.55, 14.07], [-5.11, 3.83, 14.97], [-5.11, 1.28, 14.97], [-3.83, 1.28, 15.87], [-6.38, 1.28, 15.87], [-6.38, 2.55, 16.78], [-3.83, 2.55, 16.78], [-5.11, 0.01, 17.68], [-5.11, 2.55, 17.7], [-5.08, 3.84, 18.61], [-5.14, 1.26, 18.6], [-3.84, 1.23, 19.46], [-6.44, 1.27, 19.54], [-6.33, 2.58, 20.46], [-3.85, 2.52, 20.39], [-5.07, 2.28, 21.1], [-7.66, 2.55, 7.37], [-5.11, -1.27, 7.75], [-7.66, 3.82, 7.75], [-6.38, -1.28, 8.66], [-8.93, 3.83, 8.66], [-8.92, 5.11, 9.56], [-6.4, 5.11, 9.56], [-7.66, 2.55, 10.47], [-7.66, 5.11, 10.47], [-5.11, -1.28, 11.36], [-7.66, 3.83, 11.36], [-6.38, -1.28, 12.26], [-8.94, 3.83, 12.26], [-8.94, 5.11, 13.17], [-6.38, 5.11, 13.17], [-7.66, 2.55, 14.07], [-7.66, 5.11, 14.07], [-5.11, -1.28, 14.97], [-7.66, 3.83, 14.97], [-6.38, 3.83, 15.87], [-8.94, 3.83, 15.87], [-8.94, 5.11, 16.78], [-6.38, 5.11, 16.78], [-7.65, 2.56, 17.68], [-7.65, 5.11, 17.68], [-5.11, -1.25, 18.56], [-7.62, 3.83, 18.56], [-6.35, 3.87, 19.53], [-8.88, 3.87, 19.45], [-8.85, 5.11, 20.3], [-6.4, 5.13, 20.4], [-7.67, 5.49, 21.01], [-0.0, 0.0, 7.37], [-7.66, 1.29, 7.75], [-7.66, -1.28, 7.75], [-1.28, 3.83, 8.66], [-1.28, 1.28, 8.66], [-1.26, 2.55, 9.56], [-6.4, -0.0, 9.56], [-10.21, 5.11, 10.47], [-7.66, 0.0, 10.47], [-7.66, 1.28, 11.36], [-7.66, -1.28, 11.36], [-1.28, 3.83, 12.26], [-1.28, 1.28, 12.26], [-1.28, 2.55, 13.17], [-6.38, 0.0, 13.17], [-7.66, -2.55, 14.07], [-7.66, 0.0, 14.07], [-7.66, 1.28, 14.97], [-7.66, -1.28, 14.97], [-6.38, -1.28, 15.87], [-1.28, 1.28, 15.87], [-1.28, 2.55, 16.78], [-6.38, 0.0, 16.78], [-10.21, 5.11, 17.67], [-7.66, 0.0, 17.68], [-7.67, 1.29, 18.58], [-7.67, -1.28, 18.55], [-6.41, -1.29, 19.48], [-1.32, 1.23, 19.42], [-1.37, 2.54, 20.35], [-6.54, -0.0, 20.44], [-7.84, -0.27, 21.04], [-2.56, 2.55, 7.37], [-2.55, 6.39, 7.75], [-2.55, 3.82, 7.75], [-3.83, 6.38, 8.66], [-3.83, 3.83, 8.66], [-3.82, 5.11, 9.56], [-8.95, 2.55, 9.56], [-2.55, 2.55, 10.47], [-2.55, 5.11, 10.47], [-2.55, 6.38, 11.36], [-2.55, 3.83, 11.36], [-3.83, 6.38, 12.26], [-3.83, 3.83, 12.26], [-3.83, 5.11, 13.17], [-8.94, 2.55, 13.17], [-2.55, 2.55, 14.07], [-2.55, 5.11, 14.07], [-2.55, 6.38, 14.97], [-2.55, 3.83, 14.97], [-1.28, 3.83, 15.87], [-3.83, 3.83, 15.87], [-3.83, 5.11, 16.78], [-8.94, 2.55, 16.78], [-2.56, 2.55, 17.67], [-2.55, 5.11, 17.68], [-2.53, 6.39, 18.56], [-2.56, 3.83, 18.58], [-1.29, 3.84, 19.48], [-3.8, 3.82, 19.54], [-3.71, 5.11, 20.47], [-8.88, 2.57, 20.35], [-2.41, 5.38, 21.08], [-5.11, 5.11, 7.37], [-2.55, 1.29, 7.75], [-5.11, 6.38, 7.75], [-3.83, 1.28, 8.66], [-3.83, -1.28, 8.66], [-3.82, -0.0, 9.56], [-1.29, -0.0, 9.56], [-5.11, 5.11, 10.47], [-2.55, 0.0, 10.47], [-2.55, 1.28, 11.36], [-5.11, 6.38, 11.36], [-3.83, 1.28, 12.26], [-3.83, -1.28, 12.26], [-3.83, 0.0, 13.17], [-1.28, 0.0, 13.17], [-5.11, 5.11, 14.07], [-2.55, 0.0, 14.07], [-2.55, 1.28, 14.97], [-5.11, 6.38, 14.97], [-3.83, 6.38, 15.87], [-3.83, -1.28, 15.87], [-3.83, 0.0, 16.78], [-1.28, 0.0, 16.78], [-5.1, 5.09, 17.68], [-2.55, -0.01, 17.67], [-2.58, 1.28, 18.53], [-5.09, 6.35, 18.55], [-3.8, 6.4, 19.48], [-6.38, 6.38, 19.47], [-3.78, -0.01, 20.32], [-1.33, 0.01, 20.29], [-2.54, -0.28, 20.99], [-7.52, 3.52, 40.63], [-3.6, -1.01, 40.6], [-7.77, -2.07, 40.58], [-6.88, 0.11, 40.52], [-7.79, 3.99, 38.64], [-6.46, 0.15, 38.68], [-5.63, -1.7, 38.77], [-7.62, 1.74, 38.54], [-4.8, 0.98, 38.74], [-0.62, 1.51, 38.57], [-6.62, -0.06, 36.66], [-7.74, -2.22, 36.57], [-3.8, -1.0, 36.51], [-7.81, 3.76, 36.55], [-6.48, 0.14, 34.57], [-7.74, 3.97, 34.57], [-7.27, 1.97, 34.57], [-8.48, 5.68, 34.57], [-0.81, 1.84, 34.57], [-4.52, 0.58, 34.57], [-7.82, 3.76, 32.6], [-3.85, -0.93, 32.59], [-7.68, -2.21, 32.49], [-6.55, -0.07, 32.48], [-7.75, 3.97, 30.51], [-6.46, 0.14, 30.51], [-5.99, -1.86, 30.51], [-7.2, 1.85, 30.51], [-4.64, 0.56, 30.52], [-0.69, 1.85, 30.51], [-6.54, -0.07, 28.54], [-7.68, -2.21, 28.53], [-3.85, -0.93, 28.43], [-7.83, 3.76, 28.43], [-6.46, 0.04, 26.49], [-7.79, 3.97, 26.41], [-7.18, 1.96, 26.35], [-8.5, 5.65, 26.5], [-0.83, 1.95, 26.44], [-4.51, 0.62, 26.49], [-8.13, 3.76, 24.41], [-3.72, -0.97, 24.55], [-2.51, 7.5, 24.2], [-6.17, -0.15, 24.39], [-7.69, 3.3, 22.17], [-6.13, 0.04, 22.58], [-5.24, -1.63, 22.28], [-7.4, 1.56, 22.85], [-4.86, 1.5, 22.25], [-7.97, -0.83, 22.3], [-2.41, 0.97, 40.63], [-8.71, 1.55, 40.6], [-5.22, 3.03, 40.58], [-4.32, 5.22, 40.52], [-2.69, 1.44, 38.64], [-3.91, 5.26, 38.68], [-3.08, 3.41, 38.77], [-2.51, -0.81, 38.54], [-2.24, 6.09, 38.74], [-5.73, 4.06, 38.57], [-4.07, 5.05, 36.66], [-5.18, 2.89, 36.57], [-8.9, 1.55, 36.51], [-2.7, 1.2, 36.55], [-3.92, 5.24, 34.57], [-2.63, 1.42, 34.57], [-2.16, -0.59, 34.57], [-3.37, 3.13, 34.57], [-5.91, 4.39, 34.57], [-1.96, 5.68, 34.57], [-2.71, 1.2, 32.6], [-8.95, 1.62, 32.59], [-5.12, 2.9, 32.49], [-4.0, 5.04, 32.48], [-2.65, 1.41, 30.51], [-3.91, 5.25, 30.51], [-3.44, 3.24, 30.51], [-4.65, 6.96, 30.51], [-2.08, 5.67, 30.52], [-5.79, 4.41, 30.51], [-3.99, 5.03, 28.54], [-5.12, 2.9, 28.53], [-8.95, 1.62, 28.43], [-2.72, 1.21, 28.43], [-3.96, 5.24, 26.49], [-2.6, 1.4, 26.43], [-2.11, -0.52, 26.5], [-3.41, 3.16, 26.41], [-5.95, 4.44, 26.37], [-1.99, 5.68, 26.53], [-2.78, 1.28, 24.39], [-8.99, 1.48, 24.69], [-5.13, 2.59, 24.72], [-4.02, 5.48, 24.36], [-2.61, 1.91, 22.19], [-4.42, 5.08, 22.48], [-3.14, 3.62, 22.77], [-2.47, -0.69, 22.32], [-2.25, 5.97, 22.3], [-5.84, 4.07, 22.84]], "relaxed_positions_A": [[-5.11, 0.0, 7.37], [-5.11, 3.84, 7.75], [-5.11, 1.27, 7.75], [-6.38, 3.83, 8.66], [-6.38, 1.28, 8.66], [-6.37, 2.55, 9.56], [-3.84, 2.55, 9.56], [-5.11, 0.0, 10.47], [-5.11, 2.55, 10.47], [-5.11, 3.83, 11.36], [-5.11, 1.28, 11.36], [-6.38, 3.83, 12.26], [-6.38, 1.28, 12.26], [-6.38, 2.55, 13.17], [-3.83, 2.55, 13.17], [-5.11, 0.0, 14.07], [-5.11, 2.55, 14.07], [-5.11, 3.83, 14.97], [-5.11, 1.28, 14.97], [-3.83, 1.28, 15.87], [-6.38, 1.28, 15.87], [-6.38, 2.55, 16.78], [-3.83, 2.55, 16.78], [-5.12, -0.0, 17.68], [-5.11, 2.55, 17.7], [-5.08, 3.85, 18.61], [-5.14, 1.25, 18.6], [-3.83, 1.22, 19.46], [-6.44, 1.26, 19.54], [-6.34, 2.58, 20.46], [-3.87, 2.52, 20.39], [-5.09, 2.28, 21.08], [-7.66, 2.55, 7.37], [-5.11, -1.27, 7.75], [-7.66, 3.82, 7.75], [-6.38, -1.28, 8.66], [-8.93, 3.83, 8.66], [-8.92, 5.11, 9.56], [-6.4, 5.11, 9.56], [-7.66, 2.55, 10.47], [-7.66, 5.11, 10.47], [-5.11, -1.28, 11.36], [-7.66, 3.83, 11.36], [-6.38, -1.28, 12.26], [-8.94, 3.83, 12.26], [-8.94, 5.11, 13.17], [-6.38, 5.11, 13.17], [-7.66, 2.55, 14.07], [-7.66, 5.11, 14.07], [-5.11, -1.28, 14.97], [-7.66, 3.83, 14.97], [-6.38, 3.83, 15.87], [-8.94, 3.83, 15.87], [-8.94, 5.11, 16.78], [-6.38, 5.11, 16.78], [-7.65, 2.56, 17.68], [-7.65, 5.11, 17.68], [-5.11, -1.26, 18.58], [-7.62, 3.83, 18.57], [-6.35, 3.86, 19.53], [-8.88, 3.88, 19.46], [-8.84, 5.11, 20.34], [-6.38, 5.13, 20.45], [-7.65, 5.52, 21.02], [-0.0, 0.0, 7.37], [-7.66, 1.29, 7.75], [-7.66, -1.28, 7.75], [-1.28, 3.83, 8.66], [-1.28, 1.28, 8.66], [-1.26, 2.55, 9.56], [-6.4, -0.0, 9.56], [-10.21, 5.11, 10.47], [-7.66, 0.0, 10.47], [-7.66, 1.28, 11.36], [-7.66, -1.28, 11.36], [-1.28, 3.83, 12.26], [-1.28, 1.28, 12.26], [-1.28, 2.55, 13.17], [-6.38, 0.0, 13.17], [-7.66, -2.55, 14.07], [-7.66, 0.0, 14.07], [-7.66, 1.28, 14.97], [-7.66, -1.28, 14.97], [-6.38, -1.28, 15.87], [-1.28, 1.28, 15.87], [-1.28, 2.55, 16.78], [-6.38, 0.0, 16.78], [-10.21, 5.11, 17.67], [-7.66, 0.0, 17.68], [-7.67, 1.28, 18.59], [-7.67, -1.28, 18.57], [-6.42, -1.29, 19.49], [-1.33, 1.23, 19.43], [-1.37, 2.55, 20.35], [-6.54, -0.0, 20.46], [-7.84, -0.28, 21.03], [-2.56, 2.55, 7.37], [-2.55, 6.39, 7.75], [-2.55, 3.82, 7.75], [-3.83, 6.38, 8.66], [-3.83, 3.83, 8.66], [-3.82, 5.11, 9.56], [-8.95, 2.55, 9.56], [-2.55, 2.55, 10.47], [-2.55, 5.11, 10.47], [-2.55, 6.38, 11.36], [-2.55, 3.83, 11.36], [-3.83, 6.38, 12.26], [-3.83, 3.83, 12.26], [-3.83, 5.11, 13.17], [-8.94, 2.55, 13.17], [-2.55, 2.55, 14.07], [-2.55, 5.11, 14.07], [-2.55, 6.38, 14.97], [-2.55, 3.83, 14.97], [-1.28, 3.83, 15.87], [-3.83, 3.83, 15.87], [-3.83, 5.11, 16.78], [-8.94, 2.55, 16.78], [-2.56, 2.55, 17.67], [-2.55, 5.11, 17.68], [-2.53, 6.39, 18.57], [-2.56, 3.83, 18.59], [-1.29, 3.84, 19.49], [-3.8, 3.82, 19.53], [-3.71, 5.11, 20.47], [-8.89, 2.57, 20.36], [-2.42, 5.37, 21.07], [-5.11, 5.11, 7.37], [-2.55, 1.29, 7.75], [-5.11, 6.38, 7.75], [-3.83, 1.28, 8.66], [-3.83, -1.28, 8.66], [-3.82, -0.0, 9.56], [-1.29, -0.0, 9.56], [-5.11, 5.11, 10.47], [-2.55, 0.0, 10.47], [-2.55, 1.28, 11.36], [-5.11, 6.38, 11.36], [-3.83, 1.28, 12.26], [-3.83, -1.28, 12.26], [-3.83, 0.0, 13.17], [-1.28, 0.0, 13.17], [-5.11, 5.11, 14.07], [-2.55, 0.0, 14.07], [-2.55, 1.28, 14.97], [-5.11, 6.38, 14.97], [-3.83, 6.38, 15.87], [-3.83, -1.28, 15.87], [-3.83, 0.0, 16.78], [-1.28, 0.0, 16.78], [-5.1, 5.1, 17.68], [-2.56, -0.0, 17.66], [-2.57, 1.28, 18.54], [-5.1, 6.36, 18.57], [-3.8, 6.41, 19.48], [-6.37, 6.39, 19.47], [-3.79, -0.0, 20.36], [-1.33, 0.01, 20.31], [-2.54, -0.32, 20.98], [-7.54, 3.5, 40.64], [-3.62, -1.02, 40.61], [-7.79, -2.09, 40.58], [-6.9, 0.09, 40.52], [-7.82, 3.97, 38.65], [-6.48, 0.13, 38.68], [-5.66, -1.71, 38.77], [-7.64, 1.72, 38.55], [-4.82, 0.97, 38.74], [-0.64, 1.49, 38.58], [-6.64, -0.08, 36.66], [-7.76, -2.24, 36.57], [-3.82, -1.02, 36.51], [-7.83, 3.74, 36.55], [-6.5, 0.12, 34.57], [-7.76, 3.95, 34.57], [-7.29, 1.95, 34.57], [-8.5, 5.66, 34.57], [-0.83, 1.82, 34.58], [-4.54, 0.56, 34.57], [-7.84, 3.74, 32.6], [-3.87, -0.95, 32.59], [-7.7, -2.22, 32.49], [-6.57, -0.09, 32.49], [-7.78, 3.95, 30.52], [-6.48, 0.12, 30.51], [-6.01, -1.88, 30.52], [-7.22, 1.83, 30.51], [-4.66, 0.55, 30.52], [-0.71, 1.84, 30.51], [-6.56, -0.09, 28.55], [-7.7, -2.22, 28.53], [-3.87, -0.95, 28.44], [-7.85, 3.74, 28.43], [-6.49, 0.04, 26.49], [-7.83, 3.95, 26.38], [-7.2, 1.95, 26.34], [-8.52, 5.65, 26.52], [-0.85, 1.94, 26.45], [-4.53, 0.57, 26.52], [-8.16, 3.77, 24.44], [-3.77, -1.07, 24.57], [-2.61, 7.5, 24.14], [-6.16, -0.14, 24.39], [-7.71, 3.31, 22.14], [-6.14, 0.05, 22.58], [-5.25, -1.62, 22.32], [-7.41, 1.58, 22.86], [-4.88, 1.5, 22.25], [-7.98, -0.81, 22.32], [-2.43, 0.95, 40.64], [-8.73, 1.53, 40.61], [-5.24, 3.02, 40.58], [-4.34, 5.2, 40.52], [-2.71, 1.42, 38.65], [-3.93, 5.24, 38.68], [-3.1, 3.39, 38.77], [-2.53, -0.83, 38.55], [-2.27, 6.07, 38.74], [-5.75, 4.04, 38.58], [-4.09, 5.03, 36.66], [-5.2, 2.87, 36.57], [-8.92, 1.53, 36.51], [-2.72, 1.18, 36.55], [-3.95, 5.22, 34.57], [-2.65, 1.4, 34.57], [-2.18, -0.6, 34.57], [-3.39, 3.11, 34.57], [-5.94, 4.38, 34.58], [-1.98, 5.67, 34.57], [-2.73, 1.18, 32.6], [-8.98, 1.61, 32.59], [-5.15, 2.88, 32.49], [-4.02, 5.02, 32.49], [-2.67, 1.39, 30.52], [-3.93, 5.23, 30.51], [-3.46, 3.23, 30.52], [-4.67, 6.94, 30.51], [-2.11, 5.65, 30.52], [-5.81, 4.39, 30.51], [-4.01, 5.01, 28.55], [-5.15, 2.88, 28.53], [-8.98, 1.61, 28.44], [-2.74, 1.19, 28.43], [-3.97, 5.22, 26.47], [-2.63, 1.36, 26.38], [-2.12, -0.55, 26.52], [-3.42, 3.14, 26.42], [-5.98, 4.44, 26.36], [-2.0, 5.65, 26.55], [-2.77, 1.25, 24.42], [-9.05, 1.47, 24.66], [-5.18, 2.6, 24.7], [-4.02, 5.45, 24.37], [-2.63, 1.9, 22.13], [-4.47, 5.07, 22.42], [-3.16, 3.59, 22.76], [-2.45, -0.71, 22.33], [-2.26, 5.95, 22.32], [-5.86, 4.05, 22.88]], "largest_force_eV_per_A": 0.203}, "notes_on_the_results": {"warnings": ["BN's bare levels, and so the dipole, are those of its partly filled plane, and may be far from a real surface's. So may the line-up, where the crystals hardly bond.", "The crystals have begun to react or mix, and the values include that. These atoms have lost at least half of their shortest bonds to their own crystal, and are bonded to the other: 1 O of Pb₂ZrTiO₆ (from Zr to B).", "In the joined cell, through much of the slab of Pb₂ZrTiO₆, some distances between neighbours have changed by about 0.3 Å beyond any strain, so it may no longer have the structure that is named.", "The comparison with measurements had no search of the whole zone, and took every spin–orbit shift from r²SCAN, so it doesn't test how the edges of Pb₂ZrTiO₆ are found here."]}, "run_times": ["structure search with the learned potential PET-MAD and D3 (260 atoms): 1,931 s on 16 vCPUs (AMD EPYC).", "r²SCAN+rVV10 potentials and edges of a bulk crystal in our DFT code, 2 runs (2 to 10 atoms): 5 to 7 s each on 16 vCPUs (AMD EPYC).", "HSE06 band edges of a bulk crystal in our DFT code, 2 runs (2 to 10 atoms): 6 to 39 s each on 16 vCPUs (AMD EPYC, Intel Xeon).", "r²SCAN+rVV10 relaxation of a slab in our DFT code, 7 runs (100 to 260 atoms): 49 to 1,428 s each on 16 vCPUs (AMD EPYC).", "r²SCAN+rVV10 single point of a slab in our DFT code, 5 runs (100 to 260 atoms): 91 to 535 s each on 16 vCPUs (AMD EPYC, Intel Xeon).", "HSE06 band edges of BN, at listed points and over the zone, in our DFT code (2 atoms): 7 s on 16 vCPUs (AMD EPYC).", "HSE06 band edges of Pb₂ZrTiO₆, at listed points and over the zone, in our DFT code (10 atoms): 21 s on 16 vCPUs (AMD EPYC).", "HSE06 band edges of Pb₂ZrTiO₆ over the zone, without and with spin–orbit coupling, each started from r²SCAN, in our DFT code (10 atoms): 351 s on 16 vCPUs (Intel Xeon)."]}